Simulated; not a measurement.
{"series": "Ordered monolayers: R = octadecyl; bare monoclinic HfO₂(-111); 2.29 molecules per nm²", "what_changes": "the head", "about": "These values are gathered from the members' own records, and the series may have further members that aren't given here. A pair of members is compared in the methods that have both. The methods disagree on it if two put it in opposite orders, each by more than any stated margin, and it's otherwise too close to tell if one is within that margin. Signs are counted likewise. A percentage is null where the mean size is within the margin. Agreement between methods doesn't show that they're right.", "quantities": [{"quantity": "the energy of the equation, per molecule, in eV", "methods_and_checks": ["Plane-wave PAW DFT in VASP 6.6.1, at 0 K with no vibrations. rev-vdW-DF2 relaxed the structures, and r²SCAN+rVV10, optB88-vdW and BEEF-vdW are single points on those. These calculations missed our marks against measured monolayers, as their changes of work function are off by 69 to 87%, mostly too negative, and their energies are unchecked. A second, harder search of 55 random layers found a packing over 0.1 eV lower for 3 of them, by up to 0.3 eV (16%). It moved their changes of work function, which depend strongly on the packing, by about 0.14 eV (12%) on average, and by up to 1.6 eV."], "members": [{"member": "R–COOH → RCOO* + H*", "rev-vdW-DF2": -3.89, "r²SCAN+rVV10": -4.24, "optB88-vdW": -4.6, "BEEF-vdW": -3.16}, {"member": "R–OH → RO* + H*", "rev-vdW-DF2": -3.01, "r²SCAN+rVV10": -3.19, "optB88-vdW": -3.65, "BEEF-vdW": -2.42}, {"member": "R–PO(OH)₂ → RPO₃H* + H*", "note": "Protons moved as it relaxed. In each cell the molecules have given 2 to the face, where by the equation they give 1. The values are of the relaxed structure.", "rev-vdW-DF2": -4.94, "r²SCAN+rVV10": -5.37, "optB88-vdW": -5.62, "BEEF-vdW": -4.11}, {"member": "R–SH → RS* + H*", "rev-vdW-DF2": -3.0, "r²SCAN+rVV10": -3.26, "optB88-vdW": -3.63, "BEEF-vdW": -2.28}, {"member": "R–SO₃H → RSO₃* + H*", "rev-vdW-DF2": -4.6, "r²SCAN+rVV10": -4.95, "optB88-vdW": -5.33, "BEEF-vdW": -3.86}], "agreement": {"margin": 0.1, "all methods": {"on_each_member's_sign": {"agree": 5, "disagree": 0}, "on_each_pair's_order": {"agree": 9, "disagree": 0, "too_close_to_tell": 1}}, "r²SCAN+rVV10 against rev-vdW-DF2": {"on_each_member's_sign": {"agree": 5, "disagree": 0}, "on_each_pair's_order": {"agree": 9, "disagree": 0, "too_close_to_tell": 1}, "mean_difference": -0.314, "mean_absolute_difference_as_percent_of_the_mean_size": 8.1, "mean_absolute_difference_in_changes_between_members_as_percent_of_their_mean_size": 10.8}, "optB88-vdW against rev-vdW-DF2": {"on_each_member's_sign": {"agree": 5, "disagree": 0}, "on_each_pair's_order": {"agree": 9, "disagree": 0, "too_close_to_tell": 1}, "mean_difference": -0.678, "mean_absolute_difference_as_percent_of_the_mean_size": 17.4, "mean_absolute_difference_in_changes_between_members_as_percent_of_their_mean_size": 4.9}, "BEEF-vdW against rev-vdW-DF2": {"on_each_member's_sign": {"agree": 5, "disagree": 0}, "on_each_pair's_order": {"agree": 9, "disagree": 0, "too_close_to_tell": 1}, "mean_difference": 0.722, "mean_absolute_difference_as_percent_of_the_mean_size": 18.6, "mean_absolute_difference_in_changes_between_members_as_percent_of_their_mean_size": 9.1}}}, {"quantity": "the change of work function, in eV", "methods_and_checks": ["Plane-wave PAW DFT in VASP 6.6.1, at 0 K with no vibrations. rev-vdW-DF2 relaxed the structures, and r²SCAN+rVV10, optB88-vdW and BEEF-vdW are single points on those. These calculations missed our marks against measured monolayers, as their changes of work function are off by 69 to 87%, mostly too negative, and their energies are unchecked. A second, harder search of 55 random layers found a packing over 0.1 eV lower for 3 of them, by up to 0.3 eV (16%). It moved their changes of work function, which depend strongly on the packing, by about 0.14 eV (12%) on average, and by up to 1.6 eV."], "members": [{"member": "R–COOH → RCOO* + H*", "rev-vdW-DF2": -1.43, "r²SCAN+rVV10": -1.44, "optB88-vdW": -1.43, "BEEF-vdW": -1.35}, {"member": "R–OH → RO* + H*", "rev-vdW-DF2": -0.62, "r²SCAN+rVV10": -0.59, "optB88-vdW": -0.62, "BEEF-vdW": -0.56}, {"member": "R–PO(OH)₂ → RPO₃H* + H*", "note": "Protons moved as it relaxed. In each cell the molecules have given 2 to the face, where by the equation they give 1. The values are of the relaxed structure.", "rev-vdW-DF2": -1.28, "r²SCAN+rVV10": -1.24, "optB88-vdW": -1.27, "BEEF-vdW": -1.17}, {"member": "R–SH → RS* + H*", "rev-vdW-DF2": -0.89, "r²SCAN+rVV10": -0.85, "optB88-vdW": -0.88, "BEEF-vdW": -0.81}, {"member": "R–SO₃H → RSO₃* + H*", "rev-vdW-DF2": -1.31, "r²SCAN+rVV10": -1.29, "optB88-vdW": -1.31, "BEEF-vdW": -1.23}], "agreement": {"margin": 0.3, "all methods": {"on_each_member's_sign": {"agree": 5, "disagree": 0}, "on_each_pair's_order": {"agree": 6, "disagree": 0, "too_close_to_tell": 4}}, "r²SCAN+rVV10 against rev-vdW-DF2": {"on_each_member's_sign": {"agree": 5, "disagree": 0}, "on_each_pair's_order": {"agree": 6, "disagree": 0, "too_close_to_tell": 4}, "mean_difference": 0.024, "mean_absolute_difference_as_percent_of_the_mean_size": 2.5, "mean_absolute_difference_in_changes_between_members_as_percent_of_their_mean_size": 5.9}, "optB88-vdW against rev-vdW-DF2": {"on_each_member's_sign": {"agree": 5, "disagree": 0}, "on_each_pair's_order": {"agree": 6, "disagree": 0, "too_close_to_tell": 4}, "mean_difference": 0.004, "mean_absolute_difference_as_percent_of_the_mean_size": 0.4, "mean_absolute_difference_in_changes_between_members_as_percent_of_their_mean_size": 1.5}, "BEEF-vdW against rev-vdW-DF2": {"on_each_member's_sign": {"agree": 5, "disagree": 0}, "on_each_pair's_order": {"agree": 6, "disagree": 0, "too_close_to_tell": 4}, "mean_difference": 0.082, "mean_absolute_difference_as_percent_of_the_mean_size": 7.4, "mean_absolute_difference_in_changes_between_members_as_percent_of_their_mean_size": 4.9}}}]}